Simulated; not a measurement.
{"series": "Ordered monolayers: R = octyl; bare Cu(110); 4.46 molecules per nm²", "what_changes": "the head", "about": "These values are gathered from the members' own records, and the series may have further members that aren't given here. A pair of members is compared in the methods that have both. The methods disagree on it if two put it in opposite orders, each by more than any stated margin, and it's otherwise too close to tell if one is within that margin. Signs are counted likewise. A percentage is null where the mean size is within the margin. Agreement between methods doesn't show that they're right.", "quantities": [{"quantity": "the energy of the equation, per molecule, in eV", "methods_and_checks": ["Plane-wave PAW DFT in VASP 6.6.1, at 0 K with no vibrations. rev-vdW-DF2 relaxed the structures, and r²SCAN+rVV10, optB88-vdW and BEEF-vdW are single points on those. This slab is thin: in single points with six more planes, two layers bound about 0.05 eV (2 to 5%) more weakly, and their changes of work function were up to 0.1 eV more negative, which is a third of the smaller. These calculations missed our marks against measured monolayers, as their changes of work function are off by 69 to 87%, mostly too negative, and their energies are unchecked. A second, harder search of 55 random layers found a packing over 0.1 eV lower for 3 of them, by up to 0.3 eV (16%). It moved their changes of work function, which depend strongly on the packing, by about 0.14 eV (12%) on average, and by up to 1.6 eV."], "members": [{"member": "R–COOH → RCOO* + ½ H₂", "rev-vdW-DF2": -1.75, "r²SCAN+rVV10": -2.02, "optB88-vdW": -2.1, "BEEF-vdW": -1.5}, {"member": "R–NH₂ → RNH₂*", "rev-vdW-DF2": -1.36, "r²SCAN+rVV10": -1.52, "optB88-vdW": -1.64, "BEEF-vdW": -0.93}, {"member": "R–PO(OH)₂ → RPO₃H* + ½ H₂", "rev-vdW-DF2": -2.56, "r²SCAN+rVV10": -2.98, "optB88-vdW": -2.97, "BEEF-vdW": -1.88}, {"member": "R–SH → RS* + ½ H₂", "rev-vdW-DF2": -2.07, "r²SCAN+rVV10": -2.33, "optB88-vdW": -2.35, "BEEF-vdW": -1.52}], "agreement": {"margin": 0.1, "all methods": {"on_each_member's_sign": {"agree": 4, "disagree": 0}, "on_each_pair's_order": {"agree": 5, "disagree": 0, "too_close_to_tell": 1}}, "r²SCAN+rVV10 against rev-vdW-DF2": {"on_each_member's_sign": {"agree": 4, "disagree": 0}, "on_each_pair's_order": {"agree": 6, "disagree": 0}, "mean_difference": -0.278, "mean_absolute_difference_as_percent_of_the_mean_size": 14.3, "mean_absolute_difference_in_changes_between_members_as_percent_of_their_mean_size": 20.2}, "optB88-vdW against rev-vdW-DF2": {"on_each_member's_sign": {"agree": 4, "disagree": 0}, "on_each_pair's_order": {"agree": 6, "disagree": 0}, "mean_difference": -0.33, "mean_absolute_difference_as_percent_of_the_mean_size": 17.1, "mean_absolute_difference_in_changes_between_members_as_percent_of_their_mean_size": 11.7}, "BEEF-vdW against rev-vdW-DF2": {"on_each_member's_sign": {"agree": 4, "disagree": 0}, "on_each_pair's_order": {"agree": 5, "disagree": 0, "too_close_to_tell": 1}, "mean_difference": 0.478, "mean_absolute_difference_as_percent_of_the_mean_size": 24.7, "mean_absolute_difference_in_changes_between_members_as_percent_of_their_mean_size": 36.0}}}, {"quantity": "the change of work function, in eV", "methods_and_checks": ["Plane-wave PAW DFT in VASP 6.6.1, at 0 K with no vibrations. rev-vdW-DF2 relaxed the structures, and r²SCAN+rVV10, optB88-vdW and BEEF-vdW are single points on those. This slab is thin: in single points with six more planes, two layers bound about 0.05 eV (2 to 5%) more weakly, and their changes of work function were up to 0.1 eV more negative, which is a third of the smaller. These calculations missed our marks against measured monolayers, as their changes of work function are off by 69 to 87%, mostly too negative, and their energies are unchecked. A second, harder search of 55 random layers found a packing over 0.1 eV lower for 3 of them, by up to 0.3 eV (16%). It moved their changes of work function, which depend strongly on the packing, by about 0.14 eV (12%) on average, and by up to 1.6 eV."], "members": [{"member": "R–COOH → RCOO* + ½ H₂", "rev-vdW-DF2": -0.34, "r²SCAN+rVV10": -0.3, "optB88-vdW": -0.3, "BEEF-vdW": -0.13}, {"member": "R–NH₂ → RNH₂*", "rev-vdW-DF2": -2.56, "r²SCAN+rVV10": -2.61, "optB88-vdW": -2.52, "BEEF-vdW": -2.51}, {"member": "R–PO(OH)₂ → RPO₃H* + ½ H₂", "rev-vdW-DF2": -0.47, "r²SCAN+rVV10": -0.43, "optB88-vdW": -0.41, "BEEF-vdW": -0.3}, {"member": "R–SH → RS* + ½ H₂", "rev-vdW-DF2": -0.65, "r²SCAN+rVV10": -0.6, "optB88-vdW": -0.64, "BEEF-vdW": -0.49}], "agreement": {"margin": 0.3, "all methods": {"on_each_member's_sign": {"agree": 2, "disagree": 0, "too_close_to_tell": 2}, "on_each_pair's_order": {"agree": 3, "disagree": 0, "too_close_to_tell": 3}}, "r²SCAN+rVV10 against rev-vdW-DF2": {"on_each_member's_sign": {"agree": 3, "disagree": 0, "too_close_to_tell": 1}, "on_each_pair's_order": {"agree": 3, "disagree": 0, "too_close_to_tell": 3}, "mean_difference": 0.02, "mean_absolute_difference_as_percent_of_the_mean_size": 4.5, "mean_absolute_difference_in_changes_between_members_as_percent_of_their_mean_size": 4.4}, "optB88-vdW against rev-vdW-DF2": {"on_each_member's_sign": {"agree": 3, "disagree": 0, "too_close_to_tell": 1}, "on_each_pair's_order": {"agree": 4, "disagree": 0, "too_close_to_tell": 2}, "mean_difference": 0.0375, "mean_absolute_difference_as_percent_of_the_mean_size": 3.7, "mean_absolute_difference_in_changes_between_members_as_percent_of_their_mean_size": 2.2}, "BEEF-vdW against rev-vdW-DF2": {"on_each_member's_sign": {"agree": 2, "disagree": 0, "too_close_to_tell": 2}, "on_each_pair's_order": {"agree": 4, "disagree": 0, "too_close_to_tell": 2}, "mean_difference": 0.148, "mean_absolute_difference_as_percent_of_the_mean_size": 14.7, "mean_absolute_difference_in_changes_between_members_as_percent_of_their_mean_size": 7.2}}}]}